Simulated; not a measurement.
{"series": "Single impacts of Xe at 25 eV on bare Si(100), with buckled dimers (p(2×2)), after adding 13.5 F per nm², along the normal", "what_changes": "the aim", "about": "These values are gathered from the members' own records, and the series may have further members that aren't given here. A pair of members is compared in the methods that have both. The methods disagree on it if two put it in opposite orders, each by more than any stated margin, and it's otherwise too close to tell if one is within that margin. Signs are counted likewise. A percentage is null where the mean size is within the margin. Agreement between methods doesn't show that they're right.", "quantities": [{"quantity": "the share of its energy that the projectile takes away, in %", "methods_and_checks": ["Each value is from one trajectory of a neutral atom into a slab at rest, by Born–Oppenheimer dynamics in VASP in the functional that is named. It hasn't been checked against measurements. The periodic cells are small, which can change what leaves and the damage. Such cells were tested against much larger ones with Ar, on a learned potential. Where either cell lost an atom off its top, both lost as many in about 70%. The counts of broken bonds differed by 28% of their mean. Bonds are judged by distance."], "members": [{"member": "a point 0.1 Å from the highest Si atom", "note": "In r²SCAN: The Xe is reflected, and keeps 1.31 eV (5.2% of its energy). Nothing else leaves within 623 fs. Once relaxed, atoms of the slab that have moved by over 1 Å: 4 Si and 6 F (the deepest began 3.5 Å beneath the host's top), of which 1 took a like atom's place. The furthest move is 2.90 Å. Bonds between its remaining atoms that are broken: 3 Si–Si. New ones: 8 Si–Si (2.37 to 2.73 Å). Its own record lists a doubt.", "r²SCAN": 5.2}, {"member": "point 1 of an evenly scattered sequence", "note": "In r²SCAN: The Xe is reflected, and keeps 2.10 eV (8.4% of its energy). Nothing else leaves within 716 fs. Once relaxed, atoms of the slab that have moved by over 1 Å: 3 Si and 5 F (the deepest began 2.3 Å beneath the host's top). The furthest move is 5.14 Å. Bonds between its remaining atoms that are broken: 2 Si–Si and 1 Si–F. New ones: 2 Si–F and 1 Si–Si (1.62 to 2.36 Å). Its own record lists a doubt.", "r²SCAN": 8.4}]}, {"quantity": "the projectile's greatest depth beneath the host's highest atom, in Å", "methods_and_checks": ["Each value is from one trajectory of a neutral atom into a slab at rest, by Born–Oppenheimer dynamics in VASP in the functional that is named. It hasn't been checked against measurements."], "members": [{"member": "a point 0.1 Å from the highest Si atom", "note": "Its own record lists a doubt.", "r²SCAN": -0.62}, {"member": "point 1 of an evenly scattered sequence", "note": "Its own record lists a doubt.", "r²SCAN": 1.92}]}, {"quantity": "the greatest kinetic energy of any of the slab's atoms, in eV", "methods_and_checks": ["Each value is from one trajectory of a neutral atom into a slab at rest, by Born–Oppenheimer dynamics in VASP in the functional that is named. It hasn't been checked against measurements."], "members": [{"member": "a point 0.1 Å from the highest Si atom", "note": "Its own record lists a doubt.", "r²SCAN": 5.99}, {"member": "point 1 of an evenly scattered sequence", "note": "Its own record lists a doubt.", "r²SCAN": 6.93}]}, {"quantity": "the potential energy at the step with the greatest force on the projectile, in eV", "methods_and_checks": ["Single points in VASP on structures from one r²SCAN trajectory for each member, counted from the slab at rest and the projectile far away. All the methods share those structures, and what an impact leaves is partly chance, so their agreement doesn't make a jump between members a trend. No such energy has been checked against a measurement."], "members": [{"member": "a point 0.1 Å from the highest Si atom", "note": "Its own record lists a doubt.", "r²SCAN": 8.97, "r²SCAN+rVV10": 8.74, "PBEsol": 8.23, "RPBE": 9.38}, {"member": "point 1 of an evenly scattered sequence", "note": "Its own record lists a doubt.", "r²SCAN": 5.29, "r²SCAN+rVV10": 5.12, "PBEsol": 5.03, "RPBE": 5.77}], "agreement": {"margin": 0.2, "all methods": {"on_each_member's_sign": {"agree": 2, "disagree": 0}, "on_each_pair's_order": {"agree": 1, "disagree": 0}}, "r²SCAN+rVV10 against r²SCAN": {"on_each_member's_sign": {"agree": 2, "disagree": 0}, "on_each_pair's_order": {"agree": 1, "disagree": 0}, "mean_difference": -0.2, "mean_absolute_difference_as_percent_of_the_mean_size": 2.8, "mean_absolute_difference_in_changes_between_members_as_percent_of_their_mean_size": 1.6}, "PBEsol against r²SCAN": {"on_each_member's_sign": {"agree": 2, "disagree": 0}, "on_each_pair's_order": {"agree": 1, "disagree": 0}, "mean_difference": -0.5, "mean_absolute_difference_as_percent_of_the_mean_size": 7.0, "mean_absolute_difference_in_changes_between_members_as_percent_of_their_mean_size": 13.0}, "RPBE against r²SCAN": {"on_each_member's_sign": {"agree": 2, "disagree": 0}, "on_each_pair's_order": {"agree": 1, "disagree": 0}, "mean_difference": 0.445, "mean_absolute_difference_as_percent_of_the_mean_size": 6.2, "mean_absolute_difference_in_changes_between_members_as_percent_of_their_mean_size": 1.9}}}, {"quantity": "the lasting energy of the relaxed slab and of all that left it, in eV", "methods_and_checks": ["Single points in VASP on structures from one r²SCAN trajectory for each member, counted from the slab at rest and the projectile far away. All the methods share those structures, and what an impact leaves is partly chance, so their agreement doesn't make a jump between members a trend. No such energy has been checked against a measurement. The periodic cells are small, which can change what leaves and the damage. Such cells were tested against much larger ones with Ar, on a learned potential. Where either cell lost an atom off its top, both lost as many in about 70%. The counts of broken bonds differed by 28% of their mean. Bonds are judged by distance."], "members": [{"member": "a point 0.1 Å from the highest Si atom", "note": "One k-point couples the damage to its periodic images, so each method's value includes +0.22 eV, by which a shifted 2×2 mesh changes r²SCAN's on the same structures. Its own record lists a doubt.", "r²SCAN": 5.46, "r²SCAN+rVV10": 5.36, "PBEsol": 4.65, "RPBE": 5.41}, {"member": "point 1 of an evenly scattered sequence", "note": "One k-point couples the damage to its periodic images, so each method's value includes +0.18 eV, by which a shifted 2×2 mesh changes r²SCAN's on the same structures. Its own record lists a doubt.", "r²SCAN": 4.13, "r²SCAN+rVV10": 4.2, "PBEsol": 3.72, "RPBE": 3.81}], "agreement": {"margin": 0.3, "all methods": {"on_each_member's_sign": {"agree": 2, "disagree": 0}, "on_each_pair's_order": {"agree": 1, "disagree": 0}}, "r²SCAN+rVV10 against r²SCAN": {"on_each_member's_sign": {"agree": 2, "disagree": 0}, "on_each_pair's_order": {"agree": 1, "disagree": 0}, "mean_difference": -0.015, "mean_absolute_difference_as_percent_of_the_mean_size": 1.8, "mean_absolute_difference_in_changes_between_members_as_percent_of_their_mean_size": 12.8}, "PBEsol against r²SCAN": {"on_each_member's_sign": {"agree": 2, "disagree": 0}, "on_each_pair's_order": {"agree": 1, "disagree": 0}, "mean_difference": -0.61, "mean_absolute_difference_as_percent_of_the_mean_size": 12.7, "mean_absolute_difference_in_changes_between_members_as_percent_of_their_mean_size": 30.1}, "RPBE against r²SCAN": {"on_each_member's_sign": {"agree": 2, "disagree": 0}, "on_each_pair's_order": {"agree": 1, "disagree": 0}, "mean_difference": -0.185, "mean_absolute_difference_as_percent_of_the_mean_size": 3.9, "mean_absolute_difference_in_changes_between_members_as_percent_of_their_mean_size": 20.3}}}]}